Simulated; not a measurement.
{"material": "P-6m2 WN(0001) on P-3m1 MgO₂H₂(0001)", "family": "metals on semiconductors and insulators", "design": {"substrate": "MgO2H2", "film": "WN", "fit": 1}, "method": "One abrupt interface between two stoichiometric slabs in vacuum, at 0 K, with the film strained to the substrate. Indices are on the axes of each space group's standard setting. Each crystal was relaxed beforehand in r²SCAN+rVV10 in VASP. The learned potential PET-MAD ranked its faces and endings, and with D3 chose the arrangement, and but for magnetic metals and some other magnets set the film's thinning and inner displacements and each slab's far face, which DFT holds as they are. r²SCAN+rVV10 in our DFT code (PAW, 480 eV, dipole correction) relaxed up to 6 Å on each side of the interface, and the same atoms of each slab alone, for up to three pairs of endings. The values are those of the pair with the highest work of separation less the cost of its two cuts, which is the potential's less what the bare slabs gain in DFT. Band edges are those of the unstrained bulk crystals in HSE06, plus any spin–orbit shift from r²SCAN in VASP, lined up by the atoms' potentials in each slab's middle, and followed to the interface along any field there.", "check_against_measurements": {"summary": "The barriers were compared with published measurements on 249 pairs, whatever face was measured and with a pair's two barriers related by its measured gap, and were 0.45 eV off for electrons and 0.53 for holes (root mean square), with the largest misses on wide gaps. Their differences between two substrates under one metal beat predicting none, though for electrons only narrowly without the gaps of over 5 eV, but those between two metals on one substrate didn't: they were 0.44 eV off against 0.38, though 70% of those measured at 0.2 eV or more had the right sign. The works were compared with those of 62 pairs, mostly from liquid drops on ceramics or glass and then raised by 28% (the median by which the solid metals' calculated surface energies exceed their liquids' measured surface tensions), and were 0.76 J/m² too high on average, most of all on nitrides, SiC and diamond, and their differences were worse than predicting none (1.04 against 0.54 J/m²). The dipole is unchecked. Where two metals' barriers were calculated to differ by 0.65 eV or more, the measured difference was typically a third of that, so a ranking of metals is the calculation's, and may not hold in real contacts. The 25 electron barriers that were calculated at 0.6 eV or less, with 1.5 eV or more for holes, were 0.5 eV too low on average. About a fifth of the library was added after this comparison: most of its magnets, ordered alloys and semimetals, every crystal of over 24 atoms, and those with Pr, Nd or a noble gas. Eleven electron barriers with those metals, seven of them Cr's, were then 0.77 eV off, or 0.43 without Cr on BN, which was 2.2 eV too low. Three more were stopped unfinished.", "properties": {"electron barrier": {"bar": "missed, with an error in a change of substrate of 0.63 eV, against a bar of 0.40 and 1.31 for predicting no change", "least_change_taken_as_resolved": "0.65 eV"}, "hole barrier": {"bar": "missed, with an error in a change of substrate of 0.80 eV, against a bar of 0.40 and 1.71 for predicting no change", "least_change_taken_as_resolved": "0.8 eV"}}, "failed": {"a barrier's change between two metals on one substrate": "an error of 0.44 eV, against a bar of 0.40 and 0.38 for predicting no change", "work of separation": "an error in a change of 1.04 J/m², against a bar of 0.45 and 0.54 for predicting no change"}}, "known_limit": "Against measurements of liquid metals on crystals with a gap, this method's works of separation did worse than predicting no change. They are those of ideal, clean faces, and can be many times the measured ones, above all on diamond, SiC and nitrides.", "warnings": ["Nothing tests how far the two crystals would react in time, or whether this interface could be grown. Other faces, endings or oxygen contents can give very different values."], "substrate": {"formula": "MgO2H2", "space_group": "P-3m1", "lattice_lengths_A": [3.12, 3.12, 4.574], "face": "(0001)", "cells_in_the_ending": 1, "outer_planes_before_relaxing": "H, O at 1.0 Å, Mg at 2.0 Å", "on_the_relaxed_bare_face": "each element's outermost atom lies at a depth of 0.0 Å for H, 1.0 Å for O and 2.0 Å for Mg", "hse06_gap_eV": 6.54, "r2scan_rvv10_gap_without_spin_orbit_coupling_eV": 5.34, "spin_orbit_coupling_included": false, "bare_ionisation_energy_eV": 5.52, "bare_electron_affinity_eV": -1.03}, "film": {"formula": "WN", "space_group": "P-6m2", "lattice_lengths_A": [2.845, 2.845, 2.888], "face": "(0001)", "cells_in_the_ending": 1, "outer_planes_before_relaxing": "N, W at 1.4 Å, N at 2.9 Å", "on_the_relaxed_bare_face": "each element's outermost atom lies at a depth of 0.0 Å for N and 1.2 Å for W", "note": "The lattice lengths are the unstrained crystal's, and the bare levels the strained film's.", "bare_work_function_eV": 7.34}, "fit": "9 cells of WN(0001) on 7 of MgO₂H₂(0001), with [11-20] along [5-4-10], in 59.0 Å² and 212 atoms; the film is strained by −3.3% and −3.3% in the plane and +2.5% along its normal", "values": {"electron_barrier_eV": 5.58, "hole_barrier_eV": 0.97, "work_of_separation_J_per_m2": 0.57, "shortest_distance_across_A": 1.95, "interface_dipole_eV": 2.8}, "standard_errors": {}, "definitions": {"electron_barrier_eV": "The substrate's conduction edge less the Fermi level.", "hole_barrier_eV": "The Fermi level less the substrate's valence edge.", "work_of_separation_J_per_m2": "The energy to part the interface into two relaxed slabs, with the film still strained.", "shortest_distance_across_A": "The shortest distance between an atom of the substrate and one of the film.", "interface_dipole_eV": "How far joining raises the film's levels against the substrate's, from where a common vacuum level puts them."}, "search": ["the learned potential PET-MAD, with D3's dispersion, relaxed 32 placings of 2 pairs of endings, and has a work of separation of 1.01 J/m² for this one", "MgO₂H₂ ends, before relaxing and in one cell of its face, in H, O at 1.0 Å, Mg at 2.0 Å", "WN ends, before relaxing and in one cell of its face, in N, W at 1.4 Å, N at 2.9 Å"], "other_endings": ["in the same DFT with WN ending in W, N at 1.4 Å, W at 2.9 Å, which ranks 0.18 J/m² behind: electron barrier 5.48 eV, hole barrier 1.06 eV, dipole +1.01 eV and work of separation 0.40 J/m², with a bare work function of 5.46 eV for WN and W–H nearest across (its joined cell's furthest atom, of H, moved 0.12 Å)"], "bonding": "shortest distance across 1.95 Å (N–H, the film's atom first); contacts within 1.17 times their covalent radii and 0.7 Å of both atoms' shortest: none", "structure": {"cell_A": [[-1.56, 8.105, 0.0], [-6.239, -5.404, 0.0], [0.0, 0.0, 43.2]], "symbols": "H O Mg O H H O Mg O H H O Mg O H H O Mg O H H O Mg O H H O Mg O H H O Mg O H H O Mg O H H O Mg O H H O Mg O H H O Mg O H H O Mg O H H O Mg O H H O Mg O H H O Mg O H H O Mg O H H O Mg O H H O Mg O H H O Mg O H H O Mg O H H O Mg O H H O Mg O H H O Mg O H H O Mg O H H O Mg O H H O Mg O H H O Mg O H H O Mg O H W N W N W N W N W N W N W N W N W N W N W N W N W N W N W N W N W N W N W N W N W N W N W N W N W N W N W N W N W N W N W N W N W N W N W N W N", "substrate_atoms": 140, "positions_from_the_learned_potential_A": [[-3.11, -1.81, 6.81], [-3.11, -1.81, 7.77], [-4.68, -2.71, 8.79], [-4.67, -0.91, 9.84], [-4.68, -0.9, 10.8], [-3.12, -1.8, 11.42], [-3.12, -1.8, 12.38], [-4.68, -2.7, 13.42], [-4.68, -0.9, 14.46], [-4.68, -0.9, 15.42], [-3.12, -1.8, 15.99], [-3.12, -1.8, 16.96], [-4.68, -2.7, 18.0], [-4.68, -0.9, 19.03], [-4.7, -0.9, 20.0], [-3.13, -1.77, 20.6], [-3.12, -1.8, 21.56], [-4.68, -2.71, 22.65], [-4.69, -0.91, 23.62], [-4.73, -0.92, 24.58], [-4.67, 0.89, 6.81], [-4.67, 0.9, 7.77], [-6.23, -0.0, 8.79], [-6.23, 1.8, 9.84], [-6.24, 1.8, 10.8], [-4.68, 0.9, 11.42], [-4.68, 0.9, 12.38], [-6.24, 0.0, 13.42], [-6.24, 1.8, 14.46], [-6.24, 1.8, 15.42], [-4.68, 0.9, 15.99], [-4.68, 0.9, 16.96], [-6.24, 0.0, 18.0], [-6.24, 1.8, 19.03], [-6.24, 1.79, 20.0], [-4.66, 0.91, 20.61], [-4.68, 0.9, 21.57], [-6.24, -0.0, 22.65], [-6.25, 1.8, 23.62], [-6.27, 1.74, 24.58], [-1.55, 0.89, 6.81], [-1.55, 0.9, 7.77], [-3.12, -0.0, 8.79], [-3.11, 1.8, 9.84], [-3.12, 1.8, 10.8], [-1.56, 0.9, 11.42], [-1.56, 0.9, 12.38], [-3.12, 0.0, 13.42], [-3.12, 1.8, 14.46], [-3.12, 1.8, 15.42], [-1.56, 0.9, 15.99], [-1.56, 0.9, 16.96], [-3.12, 0.0, 18.0], [-3.12, 1.8, 19.03], [-3.11, 1.81, 20.0], [-1.57, 0.91, 20.61], [-1.56, 0.9, 21.56], [-3.12, -0.01, 22.68], [-3.12, 1.8, 23.63], [-3.11, 1.8, 24.59], [-3.11, 3.59, 6.81], [-3.11, 3.6, 7.77], [-4.68, 2.7, 8.79], [-4.67, 4.5, 9.84], [-4.68, 4.5, 10.8], [-3.12, 3.6, 11.42], [-3.12, 3.6, 12.38], [-4.68, 2.7, 13.42], [-4.68, 4.5, 14.46], [-4.68, 4.5, 15.42], [-3.12, 3.6, 15.99], [-3.12, 3.6, 16.96], [-4.68, 2.7, 18.0], [-4.68, 4.5, 19.03], [-4.68, 4.53, 20.0], [-3.14, 3.59, 20.61], [-3.12, 3.6, 21.57], [-4.68, 2.7, 22.69], [-4.68, 4.51, 23.63], [-4.69, 4.57, 24.58], [-6.23, 3.59, 6.81], [-6.23, 3.6, 7.77], [-7.79, 2.7, 8.79], [-6.23, -3.61, 9.84], [-6.24, -3.61, 10.8], [-6.24, 3.6, 11.42], [-6.24, 3.6, 12.38], [0.0, 0.0, 13.42], [-6.24, -3.6, 14.46], [-6.24, -3.6, 15.42], [-6.24, 3.6, 15.99], [-6.24, 3.6, 16.96], [0.0, 0.0, 18.0], [-6.24, -3.6, 19.03], [-6.22, -3.62, 20.0], [-6.21, 3.58, 20.61], [-6.24, 3.6, 21.56], [-1.56, 8.1, 22.65], [-6.23, -3.61, 23.62], [-6.2, -3.64, 24.57], [-6.23, -1.81, 6.81], [-6.23, -1.81, 7.77], [-1.56, 2.7, 8.79], [-1.55, 4.5, 9.84], [-1.56, 4.5, 10.8], [-6.24, -1.8, 11.42], [-6.24, -1.8, 12.38], [-1.56, 2.7, 13.42], [-1.56, 4.5, 14.46], [-1.56, 4.5, 15.42], [-6.24, -1.8, 15.99], [-6.24, -1.8, 16.96], [-1.56, 2.7, 18.0], [-1.56, 4.5, 19.03], [-1.57, 4.5, 20.0], [-6.26, -1.82, 20.6], [-6.24, -1.81, 21.56], [-1.56, 2.7, 22.68], [-1.56, 4.5, 23.62], [-1.61, 4.53, 24.58], [-1.55, 6.29, 6.81], [-1.55, 6.3, 7.77], [-3.12, 5.4, 8.79], [-1.55, -0.91, 9.84], [-1.56, -0.9, 10.8], [-1.56, 6.3, 11.42], [-1.56, 6.3, 12.38], [-3.12, 5.4, 13.42], [-1.56, -0.9, 14.46], [-1.56, -0.9, 15.42], [-1.56, 6.3, 15.99], [-1.56, 6.3, 16.96], [-3.12, 5.4, 18.0], [-1.56, -0.9, 19.03], [-1.55, -0.89, 20.0], [-1.57, 6.29, 20.59], [-1.56, 6.3, 21.55], [-3.12, 5.4, 22.66], [-1.56, -0.91, 23.62], [-1.52, -0.88, 24.58], [-6.32, -3.03, 36.39], [-5.81, -1.54, 34.92], [-6.33, -3.04, 33.5], [-5.81, -1.54, 32.02], [-6.33, -3.04, 30.56], [-5.8, -1.54, 29.14], [-6.32, -3.03, 27.62], [-5.8, -1.53, 26.43], [-6.84, -0.33, 36.39], [-6.33, 1.17, 34.92], [-6.85, -0.34, 33.5], [-6.33, 1.16, 32.02], [-6.85, -0.34, 30.56], [-6.33, 1.17, 29.14], [-6.84, -0.33, 27.63], [-6.32, 1.17, 26.44], [-7.36, 2.37, 36.39], [-5.29, -4.24, 34.92], [-7.37, 2.37, 33.5], [-5.29, -4.24, 32.02], [-7.37, 2.37, 30.56], [-5.29, -4.23, 29.14], [-7.36, 2.37, 27.63], [-5.28, -4.23, 26.43], [-4.24, -1.23, 36.39], [-3.73, 0.26, 34.92], [-4.25, -1.24, 33.5], [-3.73, 0.26, 32.02], [-4.25, -1.24, 30.56], [-3.73, 0.26, 29.14], [-4.24, -1.23, 27.62], [-3.72, 0.27, 26.44], [-4.76, 1.47, 36.39], [-4.25, 2.97, 34.92], [-4.77, 1.47, 33.5], [-4.25, 2.97, 32.02], [-4.77, 1.47, 30.56], [-4.25, 2.97, 29.14], [-4.76, 1.47, 27.63], [-4.24, 2.97, 26.44], [-5.28, 4.17, 36.39], [-3.21, -2.44, 34.92], [-5.29, 4.17, 33.5], [-3.21, -2.44, 32.02], [-5.29, 4.17, 30.56], [-3.21, -2.44, 29.14], [-5.28, 4.17, 27.62], [-3.2, -2.43, 26.43], [-2.16, 0.57, 36.39], [-1.65, 2.07, 34.92], [-2.17, 0.56, 33.5], [-1.65, 2.06, 32.02], [-2.17, 0.56, 30.56], [-1.64, 2.07, 29.14], [-2.16, 0.57, 27.63], [-1.64, 2.07, 26.44], [-2.68, 3.27, 36.39], [-2.17, 4.77, 34.92], [-2.69, 3.27, 33.5], [-2.17, 4.77, 32.02], [-2.69, 3.27, 30.56], [-2.17, 4.77, 29.14], [-2.68, 3.27, 27.63], [-2.16, 4.78, 26.44], [-3.2, 5.97, 36.39], [-1.13, -0.64, 34.92], [-3.21, 5.97, 33.5], [-1.13, -0.64, 32.02], [-3.21, 5.97, 30.56], [-1.13, -0.63, 29.14], [-3.2, 5.97, 27.63], [-1.12, -0.63, 26.44]], "relaxed_positions_A": [[-3.11, -1.81, 6.81], [-3.11, -1.81, 7.77], [-4.68, -2.71, 8.79], [-4.67, -0.91, 9.84], [-4.68, -0.9, 10.8], [-3.12, -1.8, 11.42], [-3.12, -1.8, 12.38], [-4.68, -2.7, 13.42], [-4.68, -0.9, 14.46], [-4.68, -0.9, 15.42], [-3.12, -1.8, 15.99], [-3.12, -1.8, 16.96], [-4.68, -2.7, 18.0], [-4.68, -0.9, 19.03], [-4.7, -0.9, 19.99], [-3.13, -1.76, 20.59], [-3.13, -1.79, 21.55], [-4.68, -2.7, 22.61], [-4.69, -0.91, 23.62], [-4.73, -0.92, 24.58], [-4.67, 0.89, 6.81], [-4.67, 0.9, 7.77], [-6.23, -0.0, 8.79], [-6.23, 1.8, 9.84], [-6.24, 1.8, 10.8], [-4.68, 0.9, 11.42], [-4.68, 0.9, 12.38], [-6.24, 0.0, 13.42], [-6.24, 1.8, 14.46], [-6.24, 1.8, 15.42], [-4.68, 0.9, 15.99], [-4.68, 0.9, 16.96], [-6.24, 0.0, 18.0], [-6.24, 1.8, 19.03], [-6.24, 1.79, 19.99], [-4.66, 0.91, 20.6], [-4.68, 0.9, 21.56], [-6.24, -0.0, 22.61], [-6.24, 1.79, 23.62], [-6.26, 1.73, 24.58], [-1.55, 0.89, 6.81], [-1.55, 0.9, 7.77], [-3.12, -0.0, 8.79], [-3.11, 1.8, 9.84], [-3.12, 1.8, 10.8], [-1.56, 0.9, 11.42], [-1.56, 0.9, 12.38], [-3.12, 0.0, 13.42], [-3.12, 1.8, 14.46], [-3.12, 1.8, 15.42], [-1.56, 0.9, 15.99], [-1.56, 0.9, 16.96], [-3.12, 0.0, 18.0], [-3.12, 1.8, 19.03], [-3.12, 1.8, 19.99], [-1.57, 0.92, 20.6], [-1.57, 0.91, 21.56], [-3.12, -0.0, 22.64], [-3.12, 1.79, 23.64], [-3.11, 1.8, 24.6], [-3.11, 3.59, 6.81], [-3.11, 3.6, 7.77], [-4.68, 2.7, 8.79], [-4.67, 4.5, 9.84], [-4.68, 4.5, 10.8], [-3.12, 3.6, 11.42], [-3.12, 3.6, 12.38], [-4.68, 2.7, 13.42], [-4.68, 4.5, 14.46], [-4.68, 4.5, 15.42], [-3.12, 3.6, 15.99], [-3.12, 3.6, 16.96], [-4.68, 2.7, 18.0], [-4.68, 4.5, 19.03], [-4.67, 4.53, 19.99], [-3.14, 3.59, 20.6], [-3.13, 3.6, 21.56], [-4.68, 2.7, 22.65], [-4.68, 4.51, 23.62], [-4.68, 4.57, 24.58], [-6.23, 3.59, 6.81], [-6.23, 3.6, 7.77], [-7.79, 2.7, 8.79], [-6.23, -3.61, 9.84], [-6.24, -3.61, 10.8], [-6.24, 3.6, 11.42], [-6.24, 3.6, 12.38], [0.0, 0.0, 13.42], [-6.24, -3.6, 14.46], [-6.24, -3.6, 15.42], [-6.24, 3.6, 15.99], [-6.24, 3.6, 16.96], [0.0, 0.0, 18.0], [-6.24, -3.6, 19.03], [-6.22, -3.62, 19.99], [-6.2, 3.58, 20.59], [-6.24, 3.6, 21.55], [-1.56, 8.1, 22.61], [-6.23, -3.61, 23.62], [-6.18, -3.65, 24.58], [-6.23, -1.81, 6.81], [-6.23, -1.81, 7.77], [-1.56, 2.7, 8.79], [-1.55, 4.5, 9.84], [-1.56, 4.5, 10.8], [-6.24, -1.8, 11.42], [-6.24, -1.8, 12.38], [-1.56, 2.7, 13.42], [-1.56, 4.5, 14.46], [-1.56, 4.5, 15.42], [-6.24, -1.8, 15.99], [-6.24, -1.8, 16.96], [-1.56, 2.7, 18.0], [-1.56, 4.5, 19.03], [-1.57, 4.5, 19.99], [-6.27, -1.82, 20.59], [-6.25, -1.8, 21.55], [-1.56, 2.7, 22.64], [-1.56, 4.5, 23.62], [-1.62, 4.53, 24.58], [-1.55, 6.29, 6.81], [-1.55, 6.3, 7.77], [-3.12, 5.4, 8.79], [-1.55, -0.91, 9.84], [-1.56, -0.9, 10.8], [-1.56, 6.3, 11.42], [-1.56, 6.3, 12.38], [-3.12, 5.4, 13.42], [-1.56, -0.9, 14.46], [-1.56, -0.9, 15.42], [-1.56, 6.3, 15.99], [-1.56, 6.3, 16.96], [-3.12, 5.4, 18.0], [-1.56, -0.9, 19.03], [-1.55, -0.89, 19.99], [-1.56, 6.3, 20.58], [-1.57, 6.31, 21.54], [-3.12, 5.4, 22.61], [-1.56, -0.91, 23.61], [-1.51, -0.88, 24.58], [-6.33, -3.06, 36.42], [-5.81, -1.56, 34.96], [-6.33, -3.06, 33.53], [-5.81, -1.56, 32.05], [-6.33, -3.04, 30.59], [-5.81, -1.54, 29.17], [-6.32, -3.03, 27.66], [-5.8, -1.53, 26.47], [-6.85, -0.36, 36.42], [-6.33, 1.14, 34.96], [-6.85, -0.36, 33.53], [-6.33, 1.14, 32.05], [-6.85, -0.34, 30.59], [-6.32, 1.16, 29.17], [-6.84, -0.33, 27.66], [-6.32, 1.17, 26.47], [-7.37, 2.34, 36.42], [-5.29, -4.26, 34.96], [-7.37, 2.34, 33.53], [-5.29, -4.27, 32.05], [-7.37, 2.36, 30.59], [-5.29, -4.24, 29.17], [-7.36, 2.38, 27.66], [-5.28, -4.23, 26.47], [-4.25, -1.26, 36.42], [-3.73, 0.24, 34.96], [-4.25, -1.26, 33.53], [-3.73, 0.24, 32.05], [-4.25, -1.24, 30.59], [-3.73, 0.26, 29.17], [-4.24, -1.23, 27.66], [-3.72, 0.27, 26.47], [-4.77, 1.44, 36.42], [-4.25, 2.94, 34.96], [-4.77, 1.44, 33.53], [-4.25, 2.94, 32.05], [-4.77, 1.46, 30.59], [-4.25, 2.96, 29.17], [-4.76, 1.48, 27.66], [-4.24, 2.97, 26.47], [-5.29, 4.14, 36.42], [-3.21, -2.46, 34.96], [-5.29, 4.14, 33.53], [-3.21, -2.47, 32.05], [-5.29, 4.16, 30.59], [-3.21, -2.44, 29.17], [-5.28, 4.18, 27.66], [-3.2, -2.43, 26.47], [-2.17, 0.54, 36.42], [-1.65, 2.04, 34.96], [-2.17, 0.54, 33.53], [-1.65, 2.04, 32.05], [-2.17, 0.56, 30.59], [-1.65, 2.06, 29.17], [-2.16, 0.58, 27.66], [-1.64, 2.07, 26.47], [-2.69, 3.24, 36.42], [-2.17, 4.74, 34.96], [-2.69, 3.24, 33.53], [-2.17, 4.74, 32.05], [-2.69, 3.26, 30.59], [-2.17, 4.77, 29.17], [-2.68, 3.28, 27.66], [-2.16, 4.78, 26.47], [-3.21, 5.95, 36.42], [-1.13, -0.66, 34.96], [-3.21, 5.94, 33.53], [-1.13, -0.66, 32.05], [-3.21, 5.96, 30.59], [-1.13, -0.64, 29.17], [-3.2, 5.98, 27.66], [-1.12, -0.63, 26.47]], "largest_force_eV_per_A": 0.038}, "run_times": ["structure search with the learned potential PET-MAD and D3 (212 atoms): 567 s on 16 vCPUs (AMD EPYC).", "r²SCAN+rVV10 potentials and edges of a bulk crystal in our DFT code (5 atoms): 3 s on 16 vCPUs (AMD EPYC).", "HSE06 band edges of a bulk crystal in our DFT code (5 atoms): 7 s on 16 vCPUs (AMD EPYC).", "r²SCAN+rVV10 relaxation of a slab in our DFT code, 5 runs (72 to 212 atoms): 28 to 369 s each on 16 vCPUs (AMD EPYC).", "r²SCAN+rVV10 single point of a slab in our DFT code, 2 runs (212 atoms): 279 to 379 s each on 60 vCPUs (Intel Xeon).", "r²SCAN+rVV10 single point of a slab in our DFT code, 3 runs (72 to 140 atoms): 80 to 183 s each on 16 vCPUs (AMD EPYC, Intel Xeon)."]}